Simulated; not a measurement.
{"formula": "Ag5(AsO4)Se", "space_group": "P4/nmm", "property": "orbital make-up of the electronic states", "method": {"name": "r²SCAN, with Löwdin's projections of the states", "program": "our DFT code", "known_error": "In our tests on 61 crystals, our DFT code and VASP agreed within 0.05 eV on a centre and 1 point on a share nine times in ten, but another choice of orbitals often changes a share by 10 to 60% of itself, and typically moves a centre by 0.1 eV, or by 0.3 for an early metal's d and 0.7 for a metal's p."}, "notes": ["Our DFT code projects the states on free atoms' orbitals, made orthogonal by Löwdin's method, and our own script averages over energy, so counts and shares are approximate.", "A shell's centre is the mean energy of the middle 80% of its filled states, over all its element's atoms, and its marks are the means around their 10% and 90% points. Its count includes its share of the bonds, so a formally empty shell has one too.", "What a shell has below the lowest energy that is counted, as in the 2s bands of N, O and F, is left out, so its count can be short.", "Energies are from the valence-band top, and states are counted down to −12 eV, or −17 for As 4s. A shell may have gaps between its marks, so its centre is a mean and needn't be a level. Weight in a distant band can pull a mark far out, and the centre too.", "The shares of the highest filled and the lowest empty state are means over any states that are degenerate with them. Those within 0.3 eV can differ, since a flatter band nearby can outweigh that state.", "These states are calculated without spin–orbit coupling, which would split Se 4p.", "The remaining notes are on the crystal's structure and ground state.", "r²SCAN puts Cu's and Ag's filled d levels too high, so such a compound's gap is typically 0.8 to 1.5 eV too narrow, and can close."], "caution": "Some of these results are doubtful; see the notes after them.", "structure": {"origin_choice": 2, "cell": {"a": 7.018, "c": 7.299}, "sites": [["Ag", "2c", 0.25, 0.25, 0.0299], ["Ag", "8j", 0.0346, 0.0346, 0.3056], ["As", "2a", 0.75, 0.25, 0], ["O", "8i", 0.25, 0.5525, 0.8654], ["Se", "2c", 0.25, 0.25, 0.5016]], "relaxed_in": "r²SCAN", "starting_structure": "a guess, made by putting other elements into another crystal's structure, and relaxing or resizing it with learned potentials"}, "values": {"filled_shells": {"Ag 4d": {"electrons_per_atom": 9.8, "centre_eV": -3.16, "lower_mark_eV": -4.6, "upper_mark_eV": -1.6}, "As 4s": {"electrons_per_atom": 0.5, "centre_eV": -9.6, "lower_mark_eV": -9.8, "upper_mark_eV": -8.3}, "As 4p": {"electrons_per_atom": 1.2, "centre_eV": -6.14, "lower_mark_eV": -6.7, "upper_mark_eV": -3.2}, "O 2p": {"electrons_per_atom": 5.0, "centre_eV": -3.95, "lower_mark_eV": -6.9, "upper_mark_eV": -1.3}, "Se 4p": {"electrons_per_atom": 4.7, "centre_eV": -3.14, "lower_mark_eV": -5.3, "upper_mark_eV": -0.6}}, "shares_within_0.3_eV_of_the_valence_band_top_percent": {"Ag 4d": 42, "Se 4p": 38, "O 2p": 14, "the rest": 6}, "shares_within_0.3_eV_of_the_conduction_band_bottom_percent": {"Se 4p": 20, "Ag 4d": 15, "O 2p": 4, "As 4s": 4, "the rest": 56}, "shares_of_the_highest_filled_state_percent": {"Ag 4d": 42, "Se 4p": 41, "O 2p": 13, "the rest": 4}, "shares_of_the_lowest_empty_state_percent": {"Se 4p": 17, "Ag 4d": 16, "As 4s": 4, "O 2p": 1, "the rest": 62}}, "ground_state": {"method": "r²SCAN", "program": "our DFT code", "energy_above_hull_meV_per_atom": 0, "magnetic_order": "none"}, "notes_on_the_results": {"notes": ["The rest of the states lies in shells that aren't named, such as most elements' outer s, or in no orbital, as between the atoms. At the conduction-band bottom it is so large that the named shells are a poor description. Most metals' empty p shells aren't projected on, so their neighbours' counts and shares take in part of that weight."]}, "run_times": {"this_property": ["Our DFT code, r²SCAN single point with density of states (22 atoms, 4×4×4 k-mesh, 8×8×8 k-mesh for the density of states): 34 s on 16 vCPUs (AMD EPYC)."]}}